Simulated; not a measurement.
{"reaction": "Si(CH3)(NH2)3 + NH3 → Si(NH2)4 + CH4", "what": "Protolysis in the gas: the NH2 of NH3 takes the place of CH3 on Si, and that leaves with its H.", "about": "One reaction of two uncharged molecules in the gas. The first is a precursor for atomic layer or chemical vapour deposition, a fragment of one or the product of its earlier exchanges, and the other a co-reactant, etchant, by-product or radical that it may meet. Such reactions run where doses overlap, and are only analogues of those on a surface. The reaction was listed by rule, so the same pair may react faster in another way, and its molecules may never have been made. Each is taken as a monomer, though some, such as BH3 and many of Al's, dimerise. Formulas show which atoms are joined, and no multiple bonds.", "method": {"program": "PySCF 2.15.1, in Gaussian basis sets with density fitting. Elements beyond Kr have scalar-relativistic core potentials, and lighter ones no relativity.", "search": "The learned potential OrbMol-v2 searched each molecule's shapes, conformers and spins. It sought the path from random guesses with the bonds half made, and by drawing the free molecules together, and followed each saddle down on both sides. Isomers of one complex are taken to interconvert freely.", "structures": "The lowest few forms of each molecule and the lowest path's saddles were relaxed in ωB97X-D3(BJ), in def2-TZVP with def2-SVP on C and H. So were that path's intermediates, and the reactants' complex and the deepest one where the potential binds them by over 34 kJ/mol, in one whole spin. That functional also gave the harmonic vibrations (by finite differences), the dipoles, the Mayer bond orders and the Hirshfeld charges, whose free atoms are spherical, spin-restricted Hartree–Fock ones.", "energies": "Single points on those structures in def2-TZVPD, with no counterpoise correction. ωB97M-V is the main method, and each molecule has the spin that is lowest in it. Open shells are unrestricted, and so is a singlet saddle, pair's complex or molecule with a partly filled d shell, where ωB97X-D3(BJ) finds that lower. Those states were tested for stability only in that functional, from which the others start. The d⁰ molecules of Cr, Ru and Os were tested too, unless a doubt says otherwise, but are taken as open shells only where all four functionals prefer that by 8 kJ/mol or more, since exact exchange favours it. Other singlet molecules are restricted and untested. r²SCAN has no exact exchange, and usually puts barriers too low. Spin–orbit coupling is left out, but for the levels of free O, OH and halogen atoms, which are from separate first-order PBE0 runs in our DFT code.", "CCSD(T)": "On restricted Hartree–Fock orbitals with a frozen core, in def2-TZVPP, plus MP2's change on going to def2-QZVPP. It isn't extrapolated to a complete basis. Transition metals' outer s and p shells, and the d shells of Ga to Br and In to I, are correlated in these valence bases with no counterpoise correction, which overbinds their saddles and complexes (by up to 26 kJ/mol, or 39%, in a few tests in MP2).", "thermal_terms": "Ideal gases at 1 bar, of rigid rotors with unscaled harmonic vibrations, each in one conformer. The entropy of modes under about 100 cm⁻¹ is damped by Grimme's formula. All the methods share these terms.", "rates": "Transition-state theory from the free reactants over each saddle, with Eckart's tunnelling. That is in series with their meeting, as hard spheres 5 Å across, and with the products' parting, by detailed balance with such a meeting (or for a single product, with its falling apart at kT/h). They're forward rates, in the limit of high pressure, with any complex in a steady state. An error of 10 kJ/mol changes one eightfold at 300 °C. The shared entropies' error can be tenfold too, and isn't in the spread."}, "known_errors": ["Against measurements on small molecules, ωB97M-V missed three of our five marks. Its reaction enthalpies are off by 7 kJ/mol on average (8%) in 27 cases with no transition metal, which passed, and by 20 (24%) in 14 with one, which missed. Its 16 rates of abstraction are off threefold on average, which passed. Its 12 other rates are off twentyfold, and their changes between like cases by 106%, which missed. The worst are its only two of transition metals: Ti(NMe2)4 with NH3 is ten million times too slow, for no known reason, and Fe(CO)4 with H2, which changes spin, 20,000 times too fast. Its 20 activation energies are off by 7 kJ/mol (42%), which missed. In that order CCSD(T), which lacks that Ti case, is off by 6%, 16%, elevenfold, eightfold and 21%. Four more cases have no calculated rate. Nearly all the rates are of silanes and germanes, and none is of Mo, W, Ru, Rh or Ir, nor of an exchange between centres, a silylation, an addition to an oxo or a transfer of O.", "In 47 random cases with a rate, most of them small, a separate search from other random starts gave one over ten times higher in 1 (2%), by 300,000 times, and over ten times lower in 2.", "DFT refines only the potential's lowest saddle for a stage, unless that fails. "], "molecules": {"Si(CH3)(NH2)3": {"spin": "singlet", "reacting_bonds": ["Si–C 1.87 Å, order 1.12"], "charges_e": ["Si +0.45"], "dipole_D": 0.77, "symmetry_number": 1}, "NH3": {"spin": "singlet", "reacting_bonds": ["H–N 1.01 Å, order 1.00"], "dipole_D": 1.7, "symmetry_number": 3}, "Si(NH2)4": {"spin": "singlet", "reacting_bonds": ["Si–N 1.72 Å, order 1.18"], "charges_e": ["Si +0.46"], "dipole_D": 0.01, "symmetry_number": 4}, "CH4": {"spin": "singlet", "reacting_bonds": ["H–C 1.10 Å, order 1.00"], "dipole_D": 0.0, "symmetry_number": 12}}, "reaction_enthalpy_at_298_K_kJ_mol": {"ωB97M-V": -72.8, "PW6B95-D3(BJ)": -74.1, "PBE0-D3(BJ)": -68.9, "r²SCAN-D4": -74.4, "CCSD(T)": -73.5, "range": "5.5 kJ/mol, 8% of their mean size", "signs": "agree"}, "of_which_zero_point_kJ_mol": 2.5, "reaction_entropy_at_298_K_J_mol_K": -31.1, "ωB97M-V_reaction_free_energy_at_1_bar_kJ_mol": {"100 °C": -61.3, "200 °C": -58.3, "300 °C": -55.3, "400 °C": -52.2}, "paths": [{"whole_spin": "singlet", "tries": 224, "path": "The lowest found. A lower one may exist.", "stages": [{"saddle_between": "the reactants' complex and the products' complex, by descents on the potential, whose saddle is like this one", "imaginary_mode_cm-1": "1067i", "enthalpy_over_the_free_reactants_at_298_K_kJ_mol": {"ωB97M-V": 174.8, "PW6B95-D3(BJ)": 174.3, "PBE0-D3(BJ)": 165.8, "r²SCAN-D4": 162.8, "CCSD(T)": 180.9, "range": "18.1 kJ/mol, 11% of their mean size", "signs": "agree"}, "of_which_zero_point_kJ_mol": 0.7, "entropy_at_298_K_J_mol_K": -167.3, "parting": ["Si–C 2.45 Å, order 0.51", "H–N 1.16 Å, order 0.59"], "forming": ["Si–N 1.87 Å, order 0.70", "H–C 1.60 Å, order 0.37"], "other_bonds_between_the_two": ["Si–H 1.98 Å, order 0.14"], "charge_on_the_first_reactants_atoms_e": -0.2, "structure_Å": "C 0.00 0.00 0.00; H -0.80 0.33 -0.70; H 0.95 0.14 -0.54; H -0.12 -1.09 0.12; Si 0.89 1.43 1.78; N 1.50 2.46 3.06; H 1.73 2.05 3.96; H 1.11 3.38 3.20; N 0.73 2.66 0.59; H 0.51 2.44 -0.37; H 1.29 3.49 0.68; N 1.93 0.10 2.05; H 1.97 -0.68 1.41; H 2.80 0.26 2.53; N -0.83 0.96 2.36; H -1.49 1.73 2.42; H -0.76 0.41 1.34; H -0.86 0.38 3.19"}]}], "rates": {"°C": [100, 200, 300, 400], "log10_rate_constant_cm3_per_molecule_and_s": {"ωB97M-V": [-39.2, -34.0, -30.5, -28.1], "PW6B95-D3(BJ)": [-39.2, -34.0, -30.5, -28.0], "PBE0-D3(BJ)": [-38.0, -33.0, -29.7, -27.4], "r²SCAN-D4": [-37.6, -32.7, -29.4, -27.1], "CCSD(T)": [-40.1, -34.7, -31.1, -28.5], "range": [2.5, 2.0, 1.7, 1.4]}, "ωB97M-V_log10_chance_per_collision": [-30.0, -24.8, -21.4, -18.9], "ωB97M-V_limited_at_300_°C_by": "a saddle", "ωB97M-V_tunnelling_factor_at_the_highest_saddle": [2.3, 1.6, 1.4, 1.3]}, "run_times": ["search over shapes, conformers and spins, with the learned potential OrbMol-v2, 4 runs (4 to 14 atoms): 9 to 54 s each on 4 vCPUs (AMD EPYC, Intel Xeon).", "ωB97X-D3(BJ) relaxations and vibrations, and single points in four functionals, in PySCF, 2 runs (13 to 14 atoms): 249 to 269 s each on 8 vCPUs (AMD EPYC).", "ωB97X-D3(BJ) relaxations and vibrations, and single points in four functionals, in PySCF, 2 runs (4 to 5 atoms): 15 to 16 s each on 4 vCPUs (AMD EPYC).", "search for a reaction's path, with the learned potential OrbMol-v2, 2 runs (18 atoms): 504 to 532 s each on 16 vCPUs (AMD EPYC).", "ωB97X-D3(BJ) saddle search and vibrations, and single points in four functionals, in PySCF (18 atoms): 886 s on 8 vCPUs (AMD EPYC).", "CCSD(T) in a triple-zeta basis, and MP2 in that and a quadruple-zeta one, in PySCF (18 atoms): 2,232 s on 16 vCPUs (Intel Xeon).", "CCSD(T) in a triple-zeta basis, and MP2 in that and a quadruple-zeta one, in PySCF, 2 runs (13 to 14 atoms): 524 to 657 s each on 8 vCPUs (AMD EPYC).", "CCSD(T) in a triple-zeta basis, and MP2 in that and a quadruple-zeta one, in PySCF, 2 runs (4 to 5 atoms): 7 to 8 s each on 4 vCPUs (AMD EPYC)."]}